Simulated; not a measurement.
{"formula": "Ba4RhSbO8", "space_group": "Cmmm", "property": "Seebeck coefficient against doping and temperature", "of": {"carriers": "holes"}, "method": {"name": "Boltzmann equation at a constant relaxation time, on r²SCAN's bands with spin–orbit coupling", "program": "The DFT code and BoltzTraP2 26.3.1", "known_error": "In our tests on 18 doped crystals with gaps under 1 eV in r²SCAN, it missed 76 measured coefficients by 24 μV/K in the median, and nine in ten by under 100."}, "notes": ["BoltzTraP2 interpolated the bands from 175 k-points that symmetry leaves distinct, and misses further points near the edges by about 1 meV.", "The undoped values hang on the gap, and the coefficient above all on the assumption that electrons and holes have the same relaxation time. At 300 K they hold only for a perfect crystal, since a real one's defects can outnumber so few carriers.", "Each mass is that of one parabolic band with as many holes and the same conductivity or Seebeck coefficient. Those are of the holes alone, and count the undoped crystal's own among them.", "The values without an axis are for grains of all orientations side by side.", "While one sign of carrier conducts, the coefficient depends on how the relaxation time changes with energy, and not on its length. The second set of values has scattering in proportion to the density of states, which in doped crystals missed measurements by more, nearly always falling short, and sometimes had the wrong sign.", "Doping only moves the Fermi level in the static crystal's bands, which is crude at 10²¹ per cm³. Phonon drag and polarons are left out, and whether the crystal can be so doped or so heated isn't calculated."], "caution": "Some of these results are doubtful; see the notes after them.", "structure": {"cell": {"a": 5.76, "b": 13.321, "c": 5.76}, "sites": [["Ba", "4i", 0, 0.3535, 0], ["Ba", "4j", 0, 0.144, 0.5], ["Rh", "2a", 0, 0, 0], ["Sb", "2c", 0.5, 0, 0.5], ["O", "4i", 0, 0.158, 0], ["O", "4j", 0, 0.3509, 0.5], ["O", "8o", 0.2535, 0, 0.2576]], "relaxed_in": "r²SCAN", "starting_structure": "a guess, made by putting other elements into another crystal's structure, and relaxing or resizing it with learned potentials"}, "values": {"net_doping_per_cm3": [1e+18, 1e+19, 1e+20, 1e+21], "seebeck_coefficient_microvolt_per_K": {"300 K": [638, 442, 252, 107], "600 K": [-332, 173, 344, 165], "900 K": [-294, -277, 67, 195]}, "seebeck_coefficient_with_scattering_by_density_of_states_microvolt_per_K": {"300 K": [556, 360, 171, 28], "600 K": [-490, -246, 249, 94], "900 K": [-365, -373, -299, 118]}, "seebeck_coefficient_by_axis_microvolt_per_K": {"a": {"300 K": [643, 446, 256, 110], "600 K": [-352, 144, 345, 165], "900 K": [-303, -288, 44, 194]}, "b": {"300 K": [633, 436, 245, 97], "600 K": [573, 522, 337, 150], "900 K": [418, 423, 366, 179]}, "c": {"300 K": [638, 441, 252, 112], "600 K": [-405, 44, 349, 176], "900 K": [-322, -314, -20, 206]}}, "conductivity_over_relaxation_time_1e18_per_ohm_m_s": {"300 K": [0.008, 0.079, 0.76, 5.8], "600 K": [0.092, 0.077, 0.49, 4.0], "900 K": [0.87, 0.77, 0.55, 2.9]}, "conductivity_over_relaxation_time_by_axis_1e18_per_ohm_m_s": {"a": {"300 K": [0.0099, 0.099, 0.95, 7.6], "600 K": [0.13, 0.1, 0.62, 5.2], "900 K": [1.2, 1.1, 0.73, 3.8]}, "b": {"300 K": [0.0066, 0.066, 0.63, 4.5], "600 K": [0.014, 0.041, 0.37, 3.0], "900 K": [0.068, 0.079, 0.25, 2.0]}, "c": {"300 K": [0.0074, 0.073, 0.7, 5.4], "600 K": [0.13, 0.088, 0.47, 3.9], "900 K": [1.3, 1.1, 0.66, 3.0]}}, "undoped_seebeck_coefficient_microvolt_per_K": {"300 K": -563, "600 K": -372, "900 K": -295}, "undoped_seebeck_coefficient_with_scattering_by_density_of_states_microvolt_per_K": {"300 K": -757, "600 K": -492, "900 K": -364}, "undoped_seebeck_coefficient_by_axis_microvolt_per_K": {"a": {"300 K": -607, "600 K": -388, "900 K": -304}, "b": {"300 K": 956, "600 K": 567, "900 K": 417}, "c": {"300 K": -710, "600 K": -429, "900 K": -323}}, "undoped_conductivity_over_relaxation_time_1e18_per_ohm_m_s": {"300 K": 0.00032, "600 K": 0.1, "900 K": 0.89}, "undoped_conductivity_over_relaxation_time_by_axis_1e18_per_ohm_m_s": {"a": {"300 K": 0.00045, "600 K": 0.15, "900 K": 1.3}, "b": {"300 K": 5.7e-05, "600 K": 0.012, "900 K": 0.067}, "c": {"300 K": 0.00046, "600 K": 0.15, "900 K": 1.3}}, "undoped_carriers_of_each_sign_per_cm3": {"300 K": 8100000000000000.0, "600 K": 2.8e+18, "900 K": 2.6e+19}, "fermi_level_below_the_valence_band_top_eV": {"300 K": [-0.13, -0.07, 0.0, 0.09], "600 K": [-0.27, -0.21, -0.09, 0.04], "900 K": [-0.31, -0.29, -0.2, -0.01]}, "conductivity_mass_in_electron_masses": {"300 K": [3.5, 3.5, 3.7, 4.8], "600 K": [5.7, 5.7, 5.8, 7.0], "900 K": [8.5, 8.5, 8.6, 9.7]}, "seebeck_mass_in_electron_masses": {"300 K": [3.1, 3.1, 3.2, 3.9], "600 K": [3.5, 3.5, 3.5, 3.5], "900 K": [3.3, 3.3, 3.3, 3.2]}, "highest_power_factor_over_relaxation_time_1e10_W_per_m_K2_s": {"300 K": 6.9, "600 K": 11, "900 K": 11}, "doping_at_that_power_factor_per_cm3": {"300 K": 7e+20, "600 K": 8e+20, "900 K": 1e+21}, "seebeck_coefficient_at_that_power_factor_microvolt_per_K": {"300 K": 129, "600 K": 180, "900 K": 195}, "gap_of_these_bands_eV": 0.49}, "ground_state": {"method": "r²SCAN", "program": "dft", "energy_above_hull_meV_per_atom": 0, "magnetic_order": "none"}, "notes_on_the_results": {"notes": ["The undoped crystal's own electrons and holes change the coefficient by 10 μV/K or more up to 10¹⁹ per cm³ at 600 K and up to 10²⁰ at 900 K, and the second set's often at heavier doping and lower temperature too. Those values, of which some even have their sign reversed, hang on the gap, and on giving electrons and holes the same relaxation time. r²SCAN usually makes a gap too narrow. HSE06 gives these bands a gap of 1.84 eV.", "The bands have a gap of 0.49 eV, against a gap of 0.51 eV without spin–orbit coupling.", "Within 0.3 eV of their top, the valence bands have maxima at the zone-boundary point k = (0, 1, 0) (one valley), at the zone-boundary point k = (0, 1, 0) (one valley, 0.09 eV lower) and at the zone-boundary point k = (0.5, 0.5, 0.5) (one valley, 0.20 eV lower). Here k is in the reciprocal axes of the conventional cell. Valleys with a barrier of under 15 meV between them count as one.", "The highest power factor is sought among the dopings of 10¹⁷ to 10²¹ per cm³ that give the coefficient the carriers' own sign, and leave the Fermi level within 0.5 eV of the gap. At 900 K it is still rising at one of those limits.", "The remaining notes are on the crystal's structure and ground state.", "In our tests on compounds of Rh, Ir, Pd, Pt or Au with oxygen or a halogen, so narrow a gap in r²SCAN was typically 45 to 65% narrower than HSE06's, which may itself be too wide."]}, "run_times": {"this_property": ["r²SCAN+SOC single point with band energies, 3 runs (14 atoms, 96 k-points): from 19 s (bands at 98 k-points) to 35 s (bands at 75 k-points) on 16 vCPUs, summing to 83 s.", "BoltzTraP2, band interpolation and Boltzmann transport (14 atoms, 4 bands, 175 irreducible k-points): 5 s on 4 vCPUs (AMD EPYC).", "BoltzTraP2, band interpolation and search for valleys (14 atoms, 4 bands, 175 irreducible k-points): 3 s on 4 vCPUs (AMD EPYC).", "Together these used 23 vCPU-minutes."]}}